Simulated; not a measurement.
{"material": "R3m NiS(02-21) on I4/mmm Ca₂ZnN₂(001)", "family": "metals on semiconductors and insulators", "design": {"substrate": "Ca2ZnN2", "film": "NiS", "fit": 1}, "method": "One abrupt interface between two stoichiometric slabs in vacuum, at 0 K, with the film strained to the substrate. Indices are on the axes of each space group's standard setting. Each crystal was relaxed beforehand in r²SCAN+rVV10 in VASP. The learned potential PET-MAD ranked its faces and endings, and with D3 chose the arrangement, and but for magnetic metals and some other magnets set the film's thinning and inner displacements and each slab's far face, which DFT holds as they are. r²SCAN+rVV10 in our DFT code (PAW, 480 eV, dipole correction) relaxed up to 6 Å on each side of the interface, and the same atoms of each slab alone, for up to three pairs of endings. The values are those of the pair with the highest work of separation less the cost of its two cuts, which is the potential's less what the bare slabs gain in DFT. Band edges are those of the unstrained bulk crystals in HSE06, plus any spin–orbit shift from r²SCAN in VASP, lined up by the atoms' potentials in each slab's middle, and followed to the interface along any field there.", "check_against_measurements": {"summary": "The barriers were compared with published measurements on 249 pairs, whatever face was measured and with a pair's two barriers related by its measured gap, and were 0.45 eV off for electrons and 0.53 for holes (root mean square), with the largest misses on wide gaps. Their differences between two substrates under one metal beat predicting none, though for electrons only narrowly without the gaps of over 5 eV, but those between two metals on one substrate didn't: they were 0.44 eV off against 0.38, though 70% of those measured at 0.2 eV or more had the right sign. The works were compared with those of 62 pairs, mostly from liquid drops on ceramics or glass and then raised by 28% (the median by which the solid metals' calculated surface energies exceed their liquids' measured surface tensions), and were 0.76 J/m² too high on average, most of all on nitrides, SiC and diamond, and their differences were worse than predicting none (1.04 against 0.54 J/m²). The dipole is unchecked. Where two metals' barriers were calculated to differ by 0.65 eV or more, the measured difference was typically a third of that, so a ranking of metals is the calculation's, and may not hold in real contacts. The 25 electron barriers that were calculated at 0.6 eV or less, with 1.5 eV or more for holes, were 0.5 eV too low on average. About a fifth of the library was added after this comparison: most of its magnets, ordered alloys and semimetals, every crystal of over 24 atoms, and those with Pr, Nd or a noble gas. Eleven electron barriers with those metals, seven of them Cr's, were then 0.77 eV off, or 0.43 without Cr on BN, which was 2.2 eV too low. Three more were stopped unfinished.", "properties": {"electron barrier": {"bar": "missed, with an error in a change of substrate of 0.63 eV, against a bar of 0.40 and 1.31 for predicting no change", "least_change_taken_as_resolved": "0.65 eV"}, "hole barrier": {"bar": "missed, with an error in a change of substrate of 0.80 eV, against a bar of 0.40 and 1.71 for predicting no change", "least_change_taken_as_resolved": "0.8 eV"}}, "failed": {"a barrier's change between two metals on one substrate": "an error of 0.44 eV, against a bar of 0.40 and 0.38 for predicting no change", "work of separation": "an error in a change of 1.04 J/m², against a bar of 0.45 and 0.54 for predicting no change"}}, "known_limit": "Against measurements of liquid metals on crystals with a gap, this method's works of separation did worse than predicting no change. They are those of ideal, clean faces, and can be many times the measured ones, above all on diamond, SiC and nitrides. Our DFT code often warns that a k-mesh, which is shifted off Γ, lacks the crystal's symmetry. For 107 bulk crystals with that warning, the HSE06 gaps were within 0.1 eV of VASP's. Its effect on the slabs is untested.", "warnings": ["Nothing tests how far the two crystals would react in time, or whether this interface could be grown. Other faces, endings or oxygen contents can give very different values."], "caution": "Some of these results are doubtful; see the notes after them.", "substrate": {"formula": "Ca2ZnN2", "space_group": "I4/mmm", "lattice_lengths_A": [3.563, 3.563, 12.53], "face": "(001)", "cells_in_the_ending": 1, "outer_planes_before_relaxing": "CaN, Zn at 2.0 Å", "on_the_relaxed_bare_face": "each element's outermost atom lies at a depth of 0.0 Å for Ca, 0.2 Å for N and 2.0 Å for Zn", "hse06_gap_eV": 1.6, "r2scan_rvv10_gap_without_spin_orbit_coupling_eV": 0.94, "spin_orbit_coupling_included": true, "bare_ionisation_energy_eV": 2.53, "bare_electron_affinity_eV": 0.93}, "film": {"formula": "NiS", "space_group": "R3m", "lattice_lengths_A": [9.471, 9.471, 3.118], "face": "(02-21)", "cells_in_the_ending": 1, "outer_planes_before_relaxing": "Ni, S₂ at 0.9 Å, Ni₂ at 1.2 Å, S at 1.7 Å", "on_the_relaxed_bare_face": "each element's outermost atom lies at a depth of 0.0 Å for S and 0.6 Å for Ni", "note": "The lattice lengths are the unstrained crystal's, and the bare levels the strained film's.", "bare_work_function_eV": 5.34}, "fit": "3 cells of NiS(02-21) on 8 of Ca₂ZnN₂(001), with [01-1-4] along [010], in 101.6 Å² and 250 atoms; the film is strained by +3.8% and +0.3% in the plane and −1.7% along its normal", "values": {"electron_barrier_eV": 1.23, "hole_barrier_eV": 0.37, "work_of_separation_J_per_m2": 1.18, "shortest_distance_across_A": 1.86, "interface_dipole_eV": 3.19}, "standard_errors": {"electron_barrier_eV": 0.2, "hole_barrier_eV": 0.2, "interface_dipole_eV": 0.2}, "definitions": {"electron_barrier_eV": "The substrate's conduction edge less the Fermi level.", "hole_barrier_eV": "The Fermi level less the substrate's valence edge.", "work_of_separation_J_per_m2": "The energy to part the interface into two relaxed slabs, with the film still strained.", "shortest_distance_across_A": "The shortest distance between an atom of the substrate and one of the film.", "interface_dipole_eV": "How far joining raises the film's levels against the substrate's, from where a common vacuum level puts them.", "standard_errors": "Rough allowances for tied endings, a field in a slab, charge in r²SCAN's bands or a semimetal's gap on the k-mesh. They aren't statistical, and leave out the method's own error."}, "search": ["the learned potential PET-MAD, with D3's dispersion, relaxed 32 placings, and has a work of separation of 1.24 J/m² for this one", "Ca₂ZnN₂ ends, before relaxing and in one cell of its face, in CaN, Zn at 2.0 Å", "NiS ends, before relaxing and in one cell of its face, in Ni, S₂ at 0.9 Å, Ni₂ at 1.2 Å, S at 1.7 Å"], "other_endings": [], "bonding": "shortest distance across 1.86 Å (Ni–N, the film's atom first); contacts within 1.17 times their covalent radii and 0.7 Å of both atoms' shortest: Ni–N 2.0 per nm² at 1.86 Å, S–Ca 7.9 per nm² at 2.75–3.09 Å, Ni–Ca 3.9 per nm² at 3.14–3.43 Å", "structure": {"cell_A": [[-7.127, 0.0, 0.0], [-3.563, -14.253, 0.0], [0.0, 0.0, 50.4]], "symbols": "Ca N Zn N Ca Ca N Zn N Ca Ca N Zn N Ca Ca N Zn N Ca Ca N Zn N Ca Ca N Zn N Ca Ca N Zn N Ca Ca N Zn N Ca Ca N Zn N Ca Ca N Zn N Ca Ca N Zn N Ca Ca N Zn N Ca Ca N Zn N Ca Ca N Zn N Ca Ca N Zn N Ca Ca N Zn N Ca Ca N Zn N Ca Ca N Zn N Ca Ca N Zn N Ca Ca N Zn N Ca Ca N Zn N Ca Ca N Zn N Ca Ca N Zn N Ca Ca N Zn N Ca Ca N Zn N Ca Ca N Zn N Ca Ca N Zn N Ca Ca N Zn N Ca Ca N Zn N Ca Ca N Zn N Ca Ca N Zn N Ca Ca N Zn N Ca S Ni Ni S S Ni S Ni Ni S S Ni S Ni Ni S S Ni S Ni Ni S S Ni S Ni Ni S S Ni S Ni Ni S S Ni S Ni Ni S S Ni S Ni Ni S S Ni S Ni Ni S S Ni S Ni Ni S S Ni S Ni Ni S S Ni S Ni Ni S S Ni S Ni Ni S S Ni S Ni Ni S S Ni S Ni Ni S S Ni", "substrate_atoms": 160, "positions_from_the_learned_potential_A": [[-7.13, -10.69, 7.22], [-5.35, -8.91, 7.47], [-5.34, -8.91, 9.29], [-5.34, -8.91, 11.11], [-7.13, -10.69, 11.32], [-5.34, -8.91, 13.48], [-3.56, -7.13, 13.69], [-7.13, -10.69, 15.52], [-7.13, -10.69, 17.35], [-5.34, -8.91, 17.56], [-7.13, -10.69, 19.75], [-5.34, -8.91, 19.96], [-5.34, -8.91, 21.79], [-5.34, -8.91, 23.61], [-7.13, -10.69, 23.82], [-5.35, -8.92, 26.0], [-3.56, -7.12, 26.39], [-7.11, -10.75, 27.93], [-7.09, -10.76, 29.72], [-5.42, -9.06, 30.06], [-7.13, -7.12, 7.22], [-5.35, -5.34, 7.47], [-5.34, -5.34, 9.29], [-5.34, -5.35, 11.11], [-7.13, -7.13, 11.32], [-5.34, -5.34, 13.48], [-3.56, -3.56, 13.69], [-7.13, -7.13, 15.52], [-7.13, -7.13, 17.35], [-5.34, -5.34, 17.56], [-7.13, -7.13, 19.75], [-5.34, -5.34, 19.96], [-5.34, -5.34, 21.79], [-5.34, -5.34, 23.61], [-7.13, -7.13, 23.82], [-5.34, -5.34, 26.04], [-3.57, -3.56, 26.14], [-7.13, -7.11, 27.95], [-7.12, -7.09, 29.74], [-5.34, -5.35, 30.23], [-7.13, -3.56, 7.22], [-5.35, -1.78, 7.47], [-5.34, -1.78, 9.29], [-5.34, -1.78, 11.11], [-7.13, -3.56, 11.32], [-5.34, -1.78, 13.48], [-3.56, -0.0, 13.69], [-7.13, -3.56, 15.52], [-7.13, -3.56, 17.35], [-5.34, -1.78, 17.56], [-7.13, -3.56, 19.75], [-5.34, -1.78, 19.96], [-5.34, -1.78, 21.79], [-5.34, -1.78, 23.61], [-7.13, -3.56, 23.82], [-5.34, -1.77, 26.02], [-7.13, -14.25, 26.14], [-7.09, -3.51, 28.2], [-7.07, -3.49, 30.06], [-5.26, -1.59, 30.32], [-3.56, -10.69, 7.22], [-8.91, -8.91, 7.47], [-8.91, -8.91, 9.29], [-8.91, -8.91, 11.11], [-3.56, -10.69, 11.32], [-8.91, -8.91, 13.48], [-7.13, -7.13, 13.69], [-3.56, -10.69, 15.52], [-3.56, -10.69, 17.35], [-8.91, -8.91, 17.56], [-3.56, -10.69, 19.75], [-8.91, -8.91, 19.96], [-8.91, -8.91, 21.79], [-8.91, -8.91, 23.61], [-3.56, -10.69, 23.82], [-8.9, -8.92, 26.01], [-7.13, -7.12, 26.13], [-3.57, -10.72, 27.93], [-3.59, -10.73, 29.71], [-8.82, -9.07, 30.16], [-3.56, -7.12, 7.22], [-1.78, -5.34, 7.47], [-1.78, -5.34, 9.29], [-1.78, -5.35, 11.11], [-3.56, -7.13, 11.32], [-1.78, -5.34, 13.48], [-7.13, -3.56, 13.69], [-3.56, -7.13, 15.52], [-3.56, -7.13, 17.35], [-1.78, -5.34, 17.56], [-3.56, -7.13, 19.75], [-1.78, -5.34, 19.96], [-1.78, -5.34, 21.79], [-1.78, -5.34, 23.61], [-3.56, -7.13, 23.82], [-1.78, -5.34, 26.05], [-7.13, -3.57, 26.38], [-3.54, -7.18, 28.21], [-3.51, -7.23, 30.07], [-1.77, -5.36, 30.21], [-3.56, -3.56, 7.22], [-1.78, -1.78, 7.47], [-1.78, -1.78, 9.29], [-1.78, -1.78, 11.11], [-3.56, -3.56, 11.32], [-1.78, -1.78, 13.48], [-0.0, -0.0, 13.69], [-3.56, -3.56, 15.52], [-3.56, -3.56, 17.35], [-1.78, -1.78, 17.56], [-3.56, -3.56, 19.75], [-1.78, -1.78, 19.96], [-1.78, -1.78, 21.79], [-1.78, -1.78, 23.61], [-3.56, -3.56, 23.82], [-1.79, -1.77, 26.01], [-0.0, -0.0, 26.16], [-3.57, -3.58, 27.96], [-3.55, -3.65, 29.76], [-1.86, -1.68, 30.06], [-7.13, -14.25, 7.22], [-5.35, -12.47, 7.47], [-5.34, -12.47, 9.29], [-5.34, -12.47, 11.11], [-3.56, -0.0, 11.32], [-5.34, -12.47, 13.48], [-3.56, -10.69, 13.69], [-7.13, -14.25, 15.52], [-7.13, -14.25, 17.35], [-5.34, -12.47, 17.56], [-7.13, -14.25, 19.75], [-5.34, -12.47, 19.96], [-5.34, -12.47, 21.79], [-5.34, -12.47, 23.61], [-7.13, -14.25, 23.82], [-5.34, -12.47, 25.98], [-3.56, -10.69, 26.12], [-7.13, -14.22, 27.95], [-7.1, -14.24, 29.74], [-5.34, -12.49, 30.24], [-10.69, -14.25, 7.22], [-8.91, -12.47, 7.47], [-8.91, -12.47, 9.29], [-8.91, -12.47, 11.11], [-7.13, -0.0, 11.32], [-8.91, -12.47, 13.48], [-7.13, -10.69, 13.69], [-10.69, -14.25, 15.52], [-10.69, -14.25, 17.35], [-8.91, -12.47, 17.56], [-10.69, -14.25, 19.75], [-8.91, -12.47, 19.96], [-8.91, -12.47, 21.79], [-8.91, -12.47, 23.61], [-10.69, -14.25, 23.82], [-8.91, -12.47, 25.97], [-7.13, -10.69, 26.12], [-10.68, -14.24, 27.98], [-7.11, -0.0, 29.78], [-8.91, -12.48, 30.17], [-5.88, -3.1, 43.18], [-4.27, -1.85, 42.57], [-4.27, -4.36, 42.56], [-8.99, -14.23, 42.66], [-5.43, -6.23, 42.67], [-7.63, -3.1, 41.79], [-4.04, -3.1, 40.8], [-5.81, -6.58, 40.48], [-9.37, -13.87, 40.47], [-6.99, -4.66, 40.15], [-7.0, -1.54, 40.15], [-5.65, -3.1, 39.24], [-2.15, -3.09, 38.5], [-7.46, -1.85, 37.99], [-7.45, -4.33, 37.99], [-5.06, -4.68, 37.71], [-5.07, -1.5, 37.71], [-3.72, -3.08, 36.9], [-7.32, -3.11, 36.01], [-5.49, -1.85, 35.53], [-5.46, -4.35, 35.57], [-10.31, -14.24, 35.31], [-6.68, -6.28, 35.36], [-1.88, -3.06, 34.36], [-5.42, -2.94, 33.35], [-7.31, -6.38, 33.27], [-3.65, -13.93, 33.21], [-1.4, -4.63, 32.84], [-1.29, -1.5, 32.76], [-7.2, -3.2, 31.89], [-2.32, -7.85, 43.18], [-7.83, -6.6, 42.57], [-7.83, -9.11, 42.56], [-1.86, -4.72, 42.66], [-8.99, -10.98, 42.67], [-4.07, -7.85, 41.79], [-7.61, -7.85, 40.8], [-9.37, -11.33, 40.48], [-2.24, -4.36, 40.47], [-3.43, -9.41, 40.15], [-3.43, -6.29, 40.15], [-2.09, -7.85, 39.24], [-5.71, -7.85, 38.5], [-3.89, -6.6, 37.99], [-3.88, -9.08, 37.99], [-8.62, -9.43, 37.71], [-8.64, -6.25, 37.71], [-7.29, -7.85, 36.9], [-3.77, -7.85, 36.02], [-1.94, -6.59, 35.55], [-9.05, -9.09, 35.55], [-3.12, -4.64, 35.34], [-3.06, -11.04, 35.36], [-5.48, -7.82, 34.32], [-9.02, -7.72, 33.45], [-3.68, -11.14, 33.29], [-3.77, -4.39, 33.28], [-4.81, -9.28, 32.74], [-5.0, -6.15, 32.86], [-3.63, -7.54, 31.9], [-5.88, -12.6, 43.18], [-4.27, -11.35, 42.57], [-4.27, -13.86, 42.56], [-5.42, -9.48, 42.66], [-1.86, -1.48, 42.67], [-7.63, -12.6, 41.79], [-4.04, -12.6, 40.8], [-2.25, -1.83, 40.48], [-5.81, -9.12, 40.47], [-6.99, -14.16, 40.15], [-7.0, -11.04, 40.15], [-5.65, -12.6, 39.24], [-9.28, -12.6, 38.5], [-7.46, -11.35, 37.99], [-7.45, -13.84, 37.99], [-5.06, -14.19, 37.71], [-5.07, -11.01, 37.71], [-3.71, -12.6, 36.9], [-7.33, -12.59, 36.05], [-5.43, -11.33, 35.56], [-5.46, -13.83, 35.56], [-6.66, -9.41, 35.31], [-3.11, -1.49, 35.33], [-9.02, -12.7, 34.54], [-5.34, -12.54, 33.54], [-3.68, -1.59, 33.24], [-7.46, -9.26, 33.3], [-8.36, -13.96, 32.78], [-8.83, -10.69, 32.45], [-7.3, -12.04, 32.87]], "relaxed_positions_A": [[-7.13, -10.69, 7.22], [-5.35, -8.91, 7.47], [-5.34, -8.91, 9.29], [-5.34, -8.91, 11.11], [-7.13, -10.69, 11.32], [-5.34, -8.91, 13.48], [-3.56, -7.13, 13.69], [-7.13, -10.69, 15.52], [-7.13, -10.69, 17.35], [-5.34, -8.91, 17.56], [-7.13, -10.69, 19.75], [-5.34, -8.91, 19.96], [-5.34, -8.91, 21.79], [-5.34, -8.91, 23.61], [-7.13, -10.69, 23.82], [-5.35, -8.92, 26.01], [-3.56, -7.12, 26.4], [-7.1, -10.75, 27.96], [-7.06, -10.75, 29.76], [-5.39, -9.04, 30.09], [-7.13, -7.12, 7.22], [-5.35, -5.34, 7.47], [-5.34, -5.34, 9.29], [-5.34, -5.35, 11.11], [-7.13, -7.13, 11.32], [-5.34, -5.34, 13.48], [-3.56, -3.56, 13.69], [-7.13, -7.13, 15.52], [-7.13, -7.13, 17.35], [-5.34, -5.34, 17.56], [-7.13, -7.13, 19.75], [-5.34, -5.34, 19.96], [-5.34, -5.34, 21.79], [-5.34, -5.34, 23.61], [-7.13, -7.13, 23.82], [-5.34, -5.35, 26.05], [-3.56, -3.57, 26.16], [-7.12, -7.11, 27.98], [-7.08, -7.07, 29.77], [-5.31, -5.35, 30.27], [-7.13, -3.56, 7.22], [-5.35, -1.78, 7.47], [-5.34, -1.78, 9.29], [-5.34, -1.78, 11.11], [-7.13, -3.56, 11.32], [-5.34, -1.78, 13.48], [-3.56, 0.0, 13.69], [-7.13, -3.56, 15.52], [-7.13, -3.56, 17.35], [-5.34, -1.78, 17.56], [-7.13, -3.56, 19.75], [-5.34, -1.78, 19.96], [-5.34, -1.78, 21.79], [-5.34, -1.78, 23.61], [-7.13, -3.56, 23.82], [-5.33, -1.77, 26.02], [-7.13, -14.25, 26.15], [-7.07, -3.51, 28.21], [-7.04, -3.46, 30.08], [-5.25, -1.57, 30.32], [-3.56, -10.69, 7.22], [-8.91, -8.91, 7.47], [-8.91, -8.91, 9.29], [-8.91, -8.91, 11.11], [-3.56, -10.69, 11.32], [-8.91, -8.91, 13.48], [-7.13, -7.13, 13.69], [-3.56, -10.69, 15.52], [-3.56, -10.69, 17.35], [-8.91, -8.91, 17.56], [-3.56, -10.69, 19.75], [-8.91, -8.91, 19.96], [-8.91, -8.91, 21.79], [-8.91, -8.91, 23.61], [-3.56, -10.69, 23.82], [-8.9, -8.92, 26.01], [-7.13, -7.12, 26.15], [-3.56, -10.72, 27.94], [-3.55, -10.7, 29.73], [-8.8, -9.08, 30.17], [-3.56, -7.12, 7.22], [-1.78, -5.34, 7.47], [-1.78, -5.34, 9.29], [-1.78, -5.35, 11.11], [-3.56, -7.13, 11.32], [-1.78, -5.34, 13.48], [-7.13, -3.56, 13.69], [-3.56, -7.13, 15.52], [-3.56, -7.13, 17.35], [-1.78, -5.34, 17.56], [-3.56, -7.13, 19.75], [-1.78, -5.34, 19.96], [-1.78, -5.34, 21.79], [-1.78, -5.34, 23.61], [-3.56, -7.13, 23.82], [-1.78, -5.34, 26.05], [-7.12, -3.57, 26.39], [-3.53, -7.18, 28.22], [-3.47, -7.24, 30.09], [-1.74, -5.35, 30.25], [-3.56, -3.56, 7.22], [-1.78, -1.78, 7.47], [-1.78, -1.78, 9.29], [-1.78, -1.78, 11.11], [-3.56, -3.56, 11.32], [-1.78, -1.78, 13.48], [0.0, 0.0, 13.69], [-3.56, -3.56, 15.52], [-3.56, -3.56, 17.35], [-1.78, -1.78, 17.56], [-3.56, -3.56, 19.75], [-1.78, -1.78, 19.96], [-1.78, -1.78, 21.79], [-1.78, -1.78, 23.61], [-3.56, -3.56, 23.82], [-1.79, -1.77, 26.02], [0.0, -0.01, 26.16], [-3.57, -3.59, 27.98], [-3.51, -3.65, 29.78], [-1.83, -1.67, 30.08], [-7.13, -14.25, 7.22], [-5.35, -12.47, 7.47], [-5.34, -12.47, 9.29], [-5.34, -12.47, 11.11], [-3.56, -0.0, 11.32], [-5.34, -12.47, 13.48], [-3.56, -10.69, 13.69], [-7.13, -14.25, 15.52], [-7.13, -14.25, 17.35], [-5.34, -12.47, 17.56], [-7.13, -14.25, 19.75], [-5.34, -12.47, 19.96], [-5.34, -12.47, 21.79], [-5.34, -12.47, 23.61], [-7.13, -14.25, 23.82], [-5.34, -12.48, 25.99], [-3.56, -10.69, 26.13], [-7.11, -14.22, 27.97], [-7.08, -14.23, 29.77], [-5.31, -12.48, 30.23], [-10.69, -14.25, 7.22], [-8.91, -12.47, 7.47], [-8.91, -12.47, 9.29], [-8.91, -12.47, 11.11], [-7.13, -0.0, 11.32], [-8.91, -12.47, 13.48], [-7.13, -10.69, 13.69], [-10.69, -14.25, 15.52], [-10.69, -14.25, 17.35], [-8.91, -12.47, 17.56], [-10.69, -14.25, 19.75], [-8.91, -12.47, 19.96], [-8.91, -12.47, 21.79], [-8.91, -12.47, 23.61], [-10.69, -14.25, 23.82], [-8.91, -12.47, 25.98], [-7.13, -10.69, 26.15], [-10.67, -14.24, 27.99], [-7.09, 0.0, 29.79], [-8.89, -12.47, 30.17], [-5.95, -3.1, 43.23], [-4.34, -1.84, 42.62], [-4.34, -4.35, 42.62], [-9.05, -14.22, 42.71], [-5.49, -6.23, 42.72], [-7.7, -3.1, 41.85], [-4.11, -3.09, 40.85], [-5.88, -6.58, 40.53], [-9.44, -13.86, 40.53], [-7.06, -4.65, 40.21], [-7.06, -1.53, 40.21], [-5.72, -3.09, 39.3], [-2.22, -3.09, 38.56], [-7.52, -1.84, 38.05], [-7.51, -4.33, 38.05], [-5.13, -4.68, 37.76], [-5.14, -1.5, 37.76], [-3.79, -3.08, 36.96], [-7.38, -3.1, 36.03], [-5.54, -1.86, 35.57], [-5.52, -4.34, 35.61], [-10.32, -14.2, 35.37], [-6.71, -6.29, 35.41], [-1.9, -3.06, 34.39], [-5.45, -2.96, 33.38], [-7.29, -6.4, 33.3], [-3.72, -13.93, 33.28], [-1.39, -4.62, 32.87], [-1.33, -1.52, 32.8], [-7.15, -3.21, 31.91], [-2.39, -7.85, 43.23], [-7.9, -6.59, 42.62], [-7.9, -9.1, 42.62], [-1.93, -4.72, 42.71], [-9.06, -10.98, 42.72], [-4.14, -7.85, 41.85], [-7.67, -7.84, 40.85], [-9.44, -11.33, 40.53], [-2.31, -4.36, 40.53], [-3.5, -9.4, 40.21], [-3.5, -6.28, 40.21], [-2.16, -7.84, 39.3], [-5.78, -7.84, 38.56], [-3.96, -6.59, 38.05], [-3.95, -9.08, 38.05], [-8.69, -9.43, 37.76], [-8.7, -6.25, 37.76], [-7.35, -7.84, 36.96], [-3.83, -7.86, 36.04], [-1.99, -6.61, 35.59], [-9.08, -9.09, 35.6], [-3.16, -4.63, 35.4], [-3.09, -11.05, 35.42], [-5.48, -7.83, 34.37], [-9.05, -7.68, 33.47], [-3.66, -11.15, 33.31], [-3.77, -4.37, 33.32], [-4.79, -9.27, 32.77], [-5.01, -6.16, 32.9], [-3.57, -7.53, 31.92], [-5.95, -12.6, 43.23], [-4.34, -11.34, 42.62], [-4.34, -13.86, 42.62], [-5.49, -9.47, 42.71], [-1.93, -1.47, 42.72], [-7.7, -12.6, 41.85], [-4.11, -12.6, 40.85], [-2.31, -1.83, 40.53], [-5.88, -9.11, 40.53], [-7.06, -14.15, 40.21], [-7.06, -11.03, 40.21], [-5.72, -12.59, 39.3], [-9.34, -12.59, 38.56], [-7.52, -11.35, 38.05], [-7.51, -13.83, 38.05], [-5.13, -14.18, 37.76], [-5.14, -11.0, 37.76], [-3.77, -12.59, 36.96], [-7.38, -12.62, 36.06], [-5.5, -11.35, 35.6], [-5.49, -13.83, 35.59], [-6.71, -9.41, 35.36], [-3.14, -1.51, 35.38], [-9.03, -12.67, 34.48], [-5.35, -12.49, 33.55], [-3.69, -1.64, 33.26], [-7.49, -9.19, 33.34], [-8.38, -14.01, 32.78], [-8.79, -10.69, 32.51], [-7.31, -12.1, 32.87]], "largest_force_eV_per_A": 0.028}, "notes_on_the_results": {"warnings": ["The Fermi level has reached r²SCAN's own valence band, whose carriers hold it back, so the barriers are less sure. The edges are read just behind the relaxed atoms."]}, "run_times": ["structure search with the learned potential PET-MAD and D3 (250 atoms): 489 s on 16 vCPUs (AMD EPYC).", "r²SCAN+rVV10 potentials and edges of a bulk crystal in our DFT code (5 atoms): 7 s on 16 vCPUs (Intel Xeon).", "HSE06 band edges of a bulk crystal in our DFT code (5 atoms): 6 s on 16 vCPUs (AMD EPYC).", "r²SCAN+rVV10 relaxation of a slab in our DFT code, 3 runs (90 to 250 atoms): 123 to 1,335 s each on 16 vCPUs (AMD EPYC).", "r²SCAN+rVV10 single point of a slab in our DFT code (250 atoms): 682 s on 60 vCPUs (AMD EPYC).", "r²SCAN+rVV10 single point of a slab in our DFT code, 2 runs (90 to 160 atoms): 98 to 210 s each on 16 vCPUs (AMD EPYC)."]}